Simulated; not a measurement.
{"formula": "LiInAs", "space_group": "P-3m1", "property": "band gap", "method": {"name": "HSE06, without phonons or spin–orbit coupling, but for the values that name the coupling", "program": "dft", "known_error": "In our tests on 27 semiconductors to which it gave under 1 eV, HSE06 missed the measured gap by 0.2 eV on average."}, "notes": ["The change that spin–orbit coupling makes to the gap is from HSE06 made self-consistent with it."], "structure": {"cell": {"a": 4.212, "c": 8.925}, "sites": [["Li", "2d", "1/3", "2/3", 0.0937], ["In", "2c", 0, 0, 0.3434], ["As", "2d", "1/3", "2/3", 0.7945]], "relaxed_in": "r²SCAN", "starting_structure": "a guess, made by putting other elements into another crystal's structure, and relaxing or resizing it with learned potentials"}, "values": {"band_gap_eV": 0.44, "gap_type": "direct", "valence_top_at": "A", "conduction_bottom_at": "A", "least_direct_gap_eV": 0.44, "band_gap_with_spin_orbit_eV": 0.42, "least_direct_gap_with_spin_orbit_eV": 0.42}, "ground_state": {"method": "r²SCAN", "program": "dft", "energy_above_hull_meV_per_atom": 0, "band_gap_eV": 0.26, "magnetic_order": "none"}, "run_times": {"this_property": ["HSE06 single point with band energies, 2 runs (6 atoms, 144 k-points, bands at 3 k-points): 21 s each on 16 vCPUs (Intel Xeon).", "r²SCAN+SOC single point with band energies (6 atoms, 108 k-points, with a search for the band edges over many further k-points): 12 s on 16 vCPUs (Intel Xeon).", "HSE06+SOC single point with band energies, 2 runs (6 atoms, 144 k-points): 3.7 min (bands at 1 k-point) and 5.2 min (bands at 3 k-points) on 16 vCPUs (Intel Xeon).", "Together these used 2.6 vCPU-hours."]}}